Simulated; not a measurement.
{"formula": "Ba3CuSn3", "space_group": "C2/m", "property": "Bader charges", "method": {"name": "r²SCAN, with Bader's analysis of the density", "program": "our DFT code", "known_error": "In our tests on over 100 crystals, our DFT code's and VASP's mean charges of an element differed by 0.01 e in the median, and by about 0.3 e at most, in perchlorates, where our DFT code's match a calculation with all the electrons."}, "notes": ["Sites are numbered by element in the order of the structure's list, and are given only where an element's atoms differ by 0.05 e or more.", "A Bader charge is not an oxidation state: in a salt it's usually smaller, and in an alloy it also counts how the atoms share the space.", "Our own script averages the atoms' charges, and gives any maximum of the density on a bond between two like atoms of a non-metal or metalloid to those atoms.", "Electrons between the atoms, as in an electride, count as an atom's unless the density has a maximum there.", "The values leave out spin–orbit coupling."], "caution": "The crystal's structure or ground state is in some doubt; see the notes after the results.", "structure": {"cell": {"a": 12.744, "b": 4.938, "c": 16.751, "beta": 109.19}, "sites": [["Ba", "4i", 0.0493, 0, 0.2738], ["Ba", "4i", 0.1727, 0, 0.5809], ["Ba", "4i", 0.3126, 0, 0.8982], ["Cu", "4i", 0.4165, 0, 0.1286], ["Sn", "4i", 0.0593, 0, 0.9406], ["Sn", "4i", 0.3431, 0, 0.2653], ["Sn", "4i", 0.4624, 0, 0.5753]], "relaxed_in": "r²SCAN", "starting_structure": "a guess, made by putting other elements into a known structure and scaling its cell"}, "values": {"mean_charges_e": {"Ba": 1.22, "Cu": -0.43, "Sn": -1.07}, "charges_of_unlike_sites_e": {"Ba1": 1.18, "Ba2": 1.19, "Ba3": 1.28, "Sn1": -0.86, "Sn2": -1.19, "Sn3": -1.16}, "mean_basin_volumes_Å3": {"Ba": 31.5, "Cu": 25.0, "Sn": 43.1}}, "ground_state": {"method": "r²SCAN", "program": "our DFT code", "energy_above_hull_meV_per_atom": 91, "magnetic_order": "none"}, "notes_on_the_results": {"notes": ["The remaining notes are on the crystal's structure and ground state.", "The crystal's relaxation moved far from the starting structure."]}, "run_times": {"this_property": ["Our DFT code, r²SCAN single point with Bader charges (14 atoms, 200 k-points): 37 s on 16 vCPUs (Intel Xeon)."]}}